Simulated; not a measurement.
{"material": "F-43m SiC(100) on I-42m Cu₂CdSiTe₄(001)", "family": "junctions of semiconductors and insulators", "design": {"substrate": "Cu2CdSiTe4", "film": "SiC", "fit": 1}, "method": "One abrupt interface between two stoichiometric slabs in vacuum, at 0 K, with the film strained to the substrate. Indices are on the axes of each space group's standard setting. Each crystal was relaxed beforehand in r²SCAN+rVV10 in VASP. The learned potential PET-MAD ranked its faces and endings, and with D3 chose the arrangement, and but for magnetic metals and some other magnets set the film's thinning and inner displacements and each slab's far face, which DFT holds as they are. r²SCAN+rVV10 in our DFT code (PAW, 480 eV, dipole correction) relaxed up to 6 Å on each side of the interface, and the same atoms of each slab alone, for up to three pairs of endings. The values are those of the pair with the highest work of separation less the cost of its two cuts, which is the potential's less what the bare slabs gain in DFT. Band edges are those of the unstrained bulk crystals in HSE06, plus any spin–orbit shift from r²SCAN in VASP, lined up by the atoms' potentials in each slab's middle, and followed to the interface along any field there.", "check_against_measurements": {"summary": "The valence offsets were compared with published measurements on 103 pairs, whatever face was measured, and the conduction offsets on 40, many of them derived from measured gaps. They were 0.91 and 0.93 eV off (root mean square). Half of the valence offsets were within 0.38 eV, but 19 missed by over 1 eV, and the worst by 3.9 eV. Sorted afterwards, those with a face that is said to be made neutral by a partly filled plane, or with a warning of a field, did no better than predicting no change, and those with a gap of over 6 eV were about 1.2 eV off. The work and the dipole are unchecked. About a fifth of the library was added after this comparison: most of its magnets, ordered alloys and semimetals, every crystal of over 24 atoms, and those with Pr, Nd or a noble gas.", "properties": {"valence offset": {"bar": "missed, with a mean error in a change of 0.92 eV, against a bar of 0.35 and 1.76 for predicting no change", "least_change_taken_as_resolved": "0.95 eV"}, "conduction offset": {"bar": "missed, with a mean error in a change of 0.70 eV, against a bar of 0.35 and 1.42 for predicting no change", "least_change_taken_as_resolved": "0.95 eV"}}}, "warnings": ["Nothing tests how far the two crystals would react in time, or whether this interface could be grown. Other faces, endings or oxygen contents can give very different values."], "caution": "Some of these results are doubtful; see the notes after them.", "substrate": {"formula": "Cu2CdSiTe4", "space_group": "I-42m", "lattice_lengths_A": [6.119, 6.119, 11.788], "face": "(001)", "cells_in_the_ending": 1, "outer_planes_before_relaxing": "Cu, Te₂ at 1.4 Å, CdSi at 2.9 Å (the cut goes through a plane of Cu₂, and leaves it partly filled, with Cu)", "on_the_relaxed_bare_face": "each element's outermost atom lies at a depth of 0.0 Å for Te, 1.0 Å for Cu, 1.6 Å for Cd and 1.6 Å for Si", "hse06_gap_eV": 1.14, "r2scan_rvv10_gap_without_spin_orbit_coupling_eV": 0.75, "spin_orbit_coupling_included": true, "bare_ionisation_energy_eV": 5.15, "bare_electron_affinity_eV": 4.01}, "film": {"formula": "SiC", "space_group": "F-43m", "lattice_lengths_A": [4.35, 4.35, 4.35], "face": "(100)", "cells_in_the_ending": 2, "outer_planes_before_relaxing": "C, Si₂ at 1.1 Å, C₂ at 2.2 Å", "on_the_relaxed_bare_face": "each element's outermost atom lies at a depth of 0.0 Å for C and 1.1 Å for Si", "note": "The lattice lengths are the unstrained crystal's, and the bare levels the strained film's.", "hse06_gap_eV": 2.22, "r2scan_rvv10_gap_without_spin_orbit_coupling_eV": 1.68, "spin_orbit_coupling_included": false, "bare_ionisation_energy_eV": 8.19, "bare_electron_affinity_eV": 5.97}, "fit": "4 cells of SiC(100) on 1 of Cu₂CdSiTe₄(001), with [01-1] along [100], in 37.4 Å² and 104 atoms; the film is strained by −0.5% and −0.5% in the plane and +0.4% along its normal", "values": {"valence_offset_eV": -0.76, "conduction_offset_eV": 0.33, "work_of_separation_J_per_m2": 2.24, "shortest_distance_across_A": 2.03, "interface_dipole_eV": 2.28, "alignment": "straddling (type I), with the lower conduction edge in Cu₂CdSiTe₄ and the higher valence edge in Cu₂CdSiTe₄"}, "standard_errors": {"work_of_separation_J_per_m2": 0.41, "valence_offset_eV": 0.09, "conduction_offset_eV": 0.09, "interface_dipole_eV": 0.79, "shortest_distance_across_A": 0.02}, "definitions": {"valence_offset_eV": "The film's valence edge less the substrate's.", "conduction_offset_eV": "The film's conduction edge less the substrate's.", "work_of_separation_J_per_m2": "The energy to part the interface into two relaxed slabs, with the film still strained.", "shortest_distance_across_A": "The shortest distance between an atom of the substrate and one of the film.", "interface_dipole_eV": "How far joining raises the film's levels against the substrate's, from where a common vacuum level puts them.", "standard_errors": "Rough allowances for tied endings, a field in a slab, charge in r²SCAN's bands or a semimetal's gap on the k-mesh. They aren't statistical, and leave out the method's own error."}, "search": ["the learned potential PET-MAD, with D3's dispersion, relaxed 32 placings of 2 pairs of endings, and has a work of separation of 2.18 J/m² for this one", "Cu₂CdSiTe₄ ends, before relaxing and in one cell of its face, in Cu, Te₂ at 1.4 Å, CdSi at 2.9 Å (the cut goes through a plane of Cu₂, and leaves it partly filled, with Cu)", "SiC(100) is made neutral by a partly filled outer plane, and ends, before relaxing and in 2 cells of its face, in C, Si₂ at 1.1 Å, C₂ at 2.2 Å"], "other_endings": ["in the same DFT with SiC ending in Si, C₂ at 1.1 Å, Si₂ at 2.2 Å, which ranks 0.39 J/m² behind: valence offset −0.59 eV, conduction offset +0.50 eV, dipole +0.70 eV and work of separation 1.41 J/m², with a bare ionisation energy of 6.44 eV for SiC and C–Cu nearest across (its joined cell's furthest atom, of Cu, moved 1.78 Å; less sure, for a rearranged joined cell, a rearranged bare slab and the start of a reaction or of mixing)", "another pair of endings ties with the first, in this ranking or in the potential's alone, so its values could have come first"], "bonding": "shortest distance across 2.03 Å (C–Cu, the film's atom first); contacts within 1.17 times their covalent radii and 0.7 Å of both atoms' shortest: C–Cu 2.7 per nm² at 2.03 Å, C–Te 5.3 per nm² at 2.05–2.18 Å, Si–Cu 5.3 per nm² at 2.33–2.36 Å", "structure": {"cell_A": [[6.119, 0.0, 0.0], [0.0, 6.119, 0.0], [0.0, 0.0, 56.0]], "symbols": "Cu Te Te Cd Si Te Te Cu Cu Te Te Cd Si Te Te Cu Cu Te Te Cd Si Te Te Cu Cu Te Te Cd Si Te Te Cu C Si Si C C Si Si C C Si Si C C Si Si C C Si Si C C Si Si C C Si Si C C Si Si C C Si Si C C Si Si C C Si Si C C Si Si C C Si Si C C Si Si C C Si Si C C Si Si C C Si Si C C Si Si C", "substrate_atoms": 32, "positions_from_the_learned_potential_A": [[3.05, 0.03, 6.91], [1.2, 4.6, 6.92], [4.94, 1.54, 6.92], [3.05, 3.06, 8.46], [6.12, 0.0, 8.55], [4.69, 4.71, 10.12], [1.42, 1.41, 10.13], [6.12, 3.06, 11.47], [3.06, 6.12, 11.47], [4.46, 1.65, 12.83], [1.65, 4.46, 12.83], [6.12, 6.12, 14.42], [3.06, 3.06, 14.42], [1.65, 1.65, 16.01], [4.46, 4.46, 16.01], [3.06, 6.12, 17.37], [6.12, 3.06, 17.37], [1.4, 4.71, 18.72], [4.71, 1.4, 18.72], [3.06, 3.06, 20.32], [6.12, 6.12, 20.32], [4.71, 4.71, 21.91], [1.4, 1.4, 21.91], [6.12, 3.06, 23.26], [3.06, 6.12, 23.26], [4.44, 1.68, 24.62], [1.64, 4.48, 24.63], [0.1, 0.21, 26.2], [3.1, 3.15, 26.23], [2.23, 1.24, 27.78], [4.98, 4.17, 27.71], [4.97, 1.64, 29.05], [2.49, 0.04, 49.09], [3.76, 0.01, 47.93], [1.22, 0.0, 47.92], [0.97, 4.59, 46.87], [0.96, 1.53, 46.87], [2.49, 4.58, 45.76], [2.49, 1.54, 45.77], [2.49, 0.0, 44.69], [5.55, 0.0, 44.68], [4.02, 0.0, 43.59], [0.97, 0.0, 43.59], [0.97, 4.59, 42.5], [0.97, 1.53, 42.5], [2.5, 4.59, 41.41], [2.5, 1.53, 41.41], [2.5, 0.0, 40.32], [5.55, 0.0, 40.32], [4.02, 0.0, 39.23], [0.97, 0.0, 39.23], [0.97, 4.59, 38.13], [0.97, 1.53, 38.13], [2.5, 4.59, 37.04], [2.5, 1.53, 37.04], [2.5, 0.0, 35.95], [5.55, 0.0, 35.95], [4.02, 0.01, 34.86], [0.97, 0.0, 34.87], [0.97, 4.59, 33.78], [0.97, 1.53, 33.77], [2.5, 4.6, 32.69], [2.48, 1.52, 32.67], [2.51, 0.0, 31.57], [5.56, 6.11, 31.6], [0.95, 3.18, 30.47], [0.96, 6.0, 30.48], [0.81, 1.53, 29.42], [5.55, 3.1, 49.09], [0.7, 3.06, 47.93], [4.28, 3.06, 47.92], [4.03, 1.53, 46.87], [4.02, 4.59, 46.87], [5.55, 1.52, 45.76], [5.55, 4.6, 45.77], [5.55, 3.06, 44.69], [2.49, 3.06, 44.68], [0.96, 3.06, 43.59], [4.03, 3.06, 43.59], [4.02, 1.53, 42.5], [4.02, 4.59, 42.5], [5.55, 1.53, 41.41], [5.55, 4.59, 41.41], [5.55, 3.06, 40.32], [2.5, 3.06, 40.32], [0.97, 3.06, 39.23], [4.02, 3.06, 39.23], [4.02, 1.53, 38.13], [4.02, 4.59, 38.13], [5.55, 1.53, 37.04], [5.55, 4.59, 37.04], [5.55, 3.06, 35.95], [2.5, 3.06, 35.95], [0.97, 3.06, 34.86], [4.02, 3.06, 34.86], [4.02, 1.53, 33.76], [4.02, 4.59, 33.78], [5.57, 1.53, 32.68], [5.55, 4.59, 32.7], [5.55, 3.07, 31.61], [2.47, 3.06, 31.6], [4.05, 6.1, 30.48], [3.99, 3.13, 30.55], [3.91, 4.59, 29.45]], "relaxed_positions_A": [[3.05, 0.03, 6.91], [1.2, 4.6, 6.92], [4.94, 1.54, 6.92], [3.05, 3.06, 8.46], [6.12, 0.0, 8.55], [4.69, 4.71, 10.12], [1.42, 1.41, 10.13], [6.12, 3.06, 11.47], [3.06, 6.12, 11.47], [4.46, 1.65, 12.83], [1.65, 4.46, 12.83], [6.12, 6.12, 14.42], [3.06, 3.06, 14.42], [1.65, 1.65, 16.01], [4.46, 4.46, 16.01], [3.06, 6.12, 17.37], [6.12, 3.06, 17.37], [1.4, 4.71, 18.72], [4.71, 1.4, 18.72], [3.06, 3.06, 20.32], [6.12, 6.12, 20.32], [4.71, 4.71, 21.91], [1.4, 1.4, 21.91], [6.12, 3.06, 23.26], [3.06, 6.12, 23.26], [4.42, 1.69, 24.61], [1.59, 4.5, 24.61], [0.06, 0.24, 26.23], [3.07, 3.18, 26.23], [2.22, 1.23, 27.75], [4.98, 4.17, 27.75], [4.98, 1.64, 29.01], [2.53, 0.05, 49.12], [3.8, 0.02, 47.96], [1.26, 0.02, 47.95], [1.01, 4.61, 46.9], [1.0, 1.55, 46.9], [2.53, 4.6, 45.79], [2.53, 1.56, 45.8], [2.53, 0.02, 44.71], [5.59, 0.02, 44.71], [4.06, 0.02, 43.62], [1.01, 0.02, 43.62], [1.0, 4.61, 42.53], [1.0, 1.55, 42.53], [2.53, 4.61, 41.44], [2.53, 1.55, 41.44], [2.53, 0.02, 40.35], [5.59, 0.02, 40.35], [4.06, 0.02, 39.26], [1.0, 0.02, 39.26], [1.0, 4.61, 38.16], [1.0, 1.55, 38.16], [2.53, 4.61, 37.07], [2.53, 1.55, 37.07], [2.53, 0.02, 35.98], [5.59, 0.02, 35.98], [4.06, 0.02, 34.89], [1.01, 0.02, 34.89], [1.01, 4.61, 33.79], [1.0, 1.55, 33.8], [2.54, 4.61, 32.7], [2.52, 1.54, 32.7], [2.55, 0.02, 31.59], [5.6, 6.13, 31.62], [0.99, 3.16, 30.5], [1.0, 6.04, 30.51], [0.84, 1.53, 29.41], [5.59, 3.11, 49.12], [0.74, 3.08, 47.96], [4.32, 3.08, 47.95], [4.07, 1.55, 46.9], [4.06, 4.61, 46.9], [5.59, 1.54, 45.79], [5.59, 4.62, 45.8], [5.59, 3.08, 44.71], [2.53, 3.08, 44.71], [1.0, 3.08, 43.62], [4.07, 3.08, 43.62], [4.06, 1.55, 42.53], [4.06, 4.61, 42.53], [5.59, 1.55, 41.44], [5.59, 4.61, 41.44], [5.59, 3.08, 40.35], [2.53, 3.08, 40.35], [1.0, 3.08, 39.26], [4.06, 3.08, 39.26], [4.06, 1.55, 38.16], [4.06, 4.61, 38.16], [5.59, 1.55, 37.07], [5.59, 4.61, 37.07], [5.59, 3.08, 35.98], [2.53, 3.08, 35.98], [1.01, 3.08, 34.88], [4.06, 3.07, 34.88], [4.06, 1.55, 33.79], [4.06, 4.61, 33.8], [5.6, 1.55, 32.7], [5.59, 4.61, 32.71], [5.59, 3.08, 31.62], [2.52, 3.08, 31.61], [4.09, 6.15, 30.5], [4.04, 3.12, 30.55], [3.96, 4.62, 29.47]], "largest_force_eV_per_A": 0.075}, "notes_on_the_results": {"known_limit": "Our DFT code often warns that a k-mesh, which is shifted off Γ, lacks the crystal's symmetry. For 107 bulk crystals with that warning, the HSE06 gaps were within 0.1 eV of VASP's. Its effect on the slabs is untested. ", "warnings": ["Cu₂CdSiTe₄'s bare levels, and so the dipole, are those of its partly filled plane, and may be far from a real surface's. So may the line-up, where the crystals hardly bond.", "Alone, the slab of SiC has states deep in its gap, as a face that isn't fully reconstructed does. Its bare levels, the dipole and the work may therefore be far from a real surface's, and so may the line-up where the crystals hardly bond.", "The joined cell has rearranged, moving an atom of Cu in Cu₂CdSiTe₄ by 1.8 Å, and another search could end elsewhere.", "Alone, the slab of Cu₂CdSiTe₄ has rearranged, moving an atom of Cu by 4.2 Å. Its bare levels are that slab's, and the work is measured against it."]}, "run_times": ["structure search with the learned potential PET-MAD and D3 (104 atoms): 346 s on 16 vCPUs (AMD EPYC).", "r²SCAN+rVV10 potentials and edges of a bulk crystal in our DFT code, 2 runs (2 to 8 atoms): 6 to 8 s each on 16 vCPUs (AMD EPYC, Intel Xeon).", "HSE06 band edges of a bulk crystal in our DFT code, 2 runs (2 to 8 atoms): 8 to 15 s each on 16 vCPUs (AMD EPYC, Intel Xeon).", "r²SCAN+rVV10 relaxation of a slab in our DFT code, 5 runs (32 to 104 atoms): 95 to 664 s each on 16 vCPUs (AMD EPYC).", "r²SCAN+rVV10 single point of a slab in our DFT code, 5 runs (32 to 104 atoms): 22 to 124 s each on 16 vCPUs (AMD EPYC, Intel Xeon)."]}